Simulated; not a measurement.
{"material": "P6₃/mmc PdTe(0001) on P-1 CaGe₂O₅(10-1)", "family": "metals on semiconductors and insulators", "design": {"substrate": "CaGe2O5", "film": "PdTe", "fit": 1}, "method": "One abrupt interface between two stoichiometric slabs in vacuum, at 0 K, with the film strained to the substrate. Indices are on the axes of each space group's standard setting. Each crystal was relaxed beforehand in r²SCAN+rVV10 in VASP. The learned potential PET-MAD ranked its faces and endings, and with D3 chose the arrangement, and but for magnetic metals and some other magnets set the film's thinning and inner displacements and each slab's far face, which DFT holds as they are. r²SCAN+rVV10 in our DFT code (PAW, 480 eV, dipole correction) relaxed up to 6 Å on each side of the interface, and the same atoms of each slab alone, for up to three pairs of endings. The values are those of the pair with the highest work of separation less the cost of its two cuts, which is the potential's less what the bare slabs gain in DFT. Band edges are those of the unstrained bulk crystals in HSE06, plus any spin–orbit shift from r²SCAN in VASP, lined up by the atoms' potentials in each slab's middle, and followed to the interface along any field there.", "check_against_measurements": {"summary": "The barriers were compared with published measurements on 249 pairs, whatever face was measured and with a pair's two barriers related by its measured gap, and were 0.45 eV off for electrons and 0.53 for holes (root mean square), with the largest misses on wide gaps. Their differences between two substrates under one metal beat predicting none, though for electrons only narrowly without the gaps of over 5 eV, but those between two metals on one substrate didn't: they were 0.44 eV off against 0.38, though 70% of those measured at 0.2 eV or more had the right sign. The works were compared with those of 62 pairs, mostly from liquid drops on ceramics or glass and then raised by 28% (the median by which the solid metals' calculated surface energies exceed their liquids' measured surface tensions), and were 0.76 J/m² too high on average, most of all on nitrides, SiC and diamond, and their differences were worse than predicting none (1.04 against 0.54 J/m²). The dipole is unchecked. Where two metals' barriers were calculated to differ by 0.65 eV or more, the measured difference was typically a third of that, so a ranking of metals is the calculation's, and may not hold in real contacts. The 25 electron barriers that were calculated at 0.6 eV or less, with 1.5 eV or more for holes, were 0.5 eV too low on average. About a fifth of the library was added after this comparison: most of its magnets, ordered alloys and semimetals, every crystal of over 24 atoms, and those with Pr, Nd or a noble gas. Eleven electron barriers with those metals, seven of them Cr's, were then 0.77 eV off, or 0.43 without Cr on BN, which was 2.2 eV too low. Three more were stopped unfinished.", "properties": {"electron barrier": {"bar": "missed, with an error in a change of substrate of 0.63 eV, against a bar of 0.40 and 1.31 for predicting no change", "least_change_taken_as_resolved": "0.65 eV"}, "hole barrier": {"bar": "missed, with an error in a change of substrate of 0.80 eV, against a bar of 0.40 and 1.71 for predicting no change", "least_change_taken_as_resolved": "0.8 eV"}}, "failed": {"a barrier's change between two metals on one substrate": "an error of 0.44 eV, against a bar of 0.40 and 0.38 for predicting no change", "work of separation": "an error in a change of 1.04 J/m², against a bar of 0.45 and 0.54 for predicting no change"}}, "known_limit": "Against measurements of liquid metals on crystals with a gap, this method's works of separation did worse than predicting no change. They are those of ideal, clean faces, and can be many times the measured ones, above all on diamond, SiC and nitrides.", "warnings": ["Nothing tests how far the two crystals would react in time, or whether this interface could be grown. Other faces, endings or oxygen contents can give very different values."], "caution": "Some of these results are doubtful; see the notes after them.", "substrate": {"formula": "CaGe2O5", "space_group": "P-1", "lattice_lengths_A": [5.413, 5.526, 6.858], "face": "(10-1)", "cells_in_the_ending": 1, "outer_planes_before_relaxing": "O₃, Ge at 0.7 Å, Ge at 1.0 Å, Ge at 1.3 Å", "on_the_relaxed_bare_face": "each element's outermost atom lies at a depth of 0.0 Å for O, 0.6 Å for Ge and 2.7 Å for Ca", "hse06_gap_eV": 4.67, "r2scan_rvv10_gap_without_spin_orbit_coupling_eV": 3.48, "spin_orbit_coupling_included": true, "bare_ionisation_energy_eV": 9.07, "bare_electron_affinity_eV": 4.4}, "film": {"formula": "PdTe", "space_group": "P6_3/mmc", "lattice_lengths_A": [4.17, 4.17, 5.708], "face": "(0001)", "cells_in_the_ending": 1, "outer_planes_before_relaxing": "Pd, Te at 1.4 Å, Pd at 2.9 Å", "on_the_relaxed_bare_face": "each element's outermost atom lies at a depth of 0.0 Å for Te and 0.8 Å for Pd", "note": "The lattice lengths are the unstrained crystal's, and the bare levels the strained film's.", "bare_work_function_eV": 4.78}, "fit": "5 cells of PdTe(0001) on 2 of CaGe₂O₅(10-1), with [1-100] along [111], in 78.1 Å² and 178 atoms; the film is strained by +4.1% and −0.3% in the plane and −1.8% along its normal", "values": {"electron_barrier_eV": 2.25, "hole_barrier_eV": 2.42, "work_of_separation_J_per_m2": 0.56, "shortest_distance_across_A": 2.12, "interface_dipole_eV": -1.87}, "standard_errors": {}, "definitions": {"electron_barrier_eV": "The substrate's conduction edge less the Fermi level.", "hole_barrier_eV": "The Fermi level less the substrate's valence edge.", "work_of_separation_J_per_m2": "The energy to part the interface into two relaxed slabs, with the film still strained.", "shortest_distance_across_A": "The shortest distance between an atom of the substrate and one of the film.", "interface_dipole_eV": "How far joining raises the film's levels against the substrate's, from where a common vacuum level puts them."}, "search": ["the learned potential PET-MAD, with D3's dispersion, relaxed 64 placings of 4 pairs of endings, and has a work of separation of 0.65 J/m² for this one", "CaGe₂O₅ ends, before relaxing and in one cell of its face, in O₃, Ge at 0.7 Å, Ge at 1.0 Å, Ge at 1.3 Å", "PdTe ends, before relaxing and in one cell of its face, in Pd, Te at 1.4 Å, Pd at 2.9 Å"], "other_endings": ["in the same DFT with CaGe₂O₅ ending in O₂, Ca at 0.4 Å, Ge at 0.9 Å, Ca at 1.4 Å, which ranks 0.15 J/m² behind: electron barrier 1.32 eV, hole barrier 3.34 eV, dipole +1.48 eV and work of separation 0.41 J/m², with a bare ionisation energy of 6.65 eV for CaGe₂O₅ and Pd–O nearest across (its joined cell's furthest atom, of Te, moved 1.50 Å; less sure, for a rearranged joined cell and a rearranged bare slab)", "in the same DFT with CaGe₂O₅ ending in O₂, Ca at 0.4 Å, Ge at 0.9 Å, Ca at 1.4 Å and PdTe ending in Te, Pd at 1.4 Å, Te at 2.9 Å, which ranks 0.36 J/m² behind: electron barrier 1.45 eV, hole barrier 3.22 eV, dipole +1.53 eV and work of separation 0.61 J/m², with a bare ionisation energy of 6.65 eV for CaGe₂O₅, a bare work function of 4.96 eV for PdTe and Te–O nearest across (its joined cell's furthest atom, of O, moved 1.22 Å; less sure, for a rearranged joined cell and a rearranged bare slab)"], "bonding": "shortest distance across 2.12 Å (Pd–O, the film's atom first); contacts within 1.17 times their covalent radii and 0.7 Å of both atoms' shortest: Pd–O 7.7 per nm² at 2.12–2.31 Å, Pd–Ge 2.6 per nm² at 2.39–2.41 Å", "structure": {"cell_A": [[2.176, 7.068, 0.0], [-11.051, 0.0, 0.0], [0.0, 0.0, 46.08]], "symbols": "O O Ca Ge Ca O O O O O Ge Ge Ge O O O O O Ca Ge Ca O O O O O Ge Ge Ge O O O O O Ca Ge Ca O O O O O Ge Ge Ge O O O O O Ca Ge Ca O O O O O Ge Ge Ge O O O O O Ca Ge Ca O O O O O Ge Ge Ge O O O O O Ca Ge Ca O O O O O Ge Ge Ge O O O O O Ca Ge Ca O O O O O Ge Ge Ge O O O O O Ca Ge Ca O O O O O Ge Ge Ge O O O Te Pd Te Pd Te Pd Te Pd Te Pd Te Pd Te Pd Te Pd Te Pd Te Pd Te Pd Te Pd Te Pd Te Pd Te Pd Te Pd Te Pd Te Pd Te Pd Te Pd Te Pd Te Pd Te Pd Te Pd Te Pd", "substrate_atoms": 128, "positions_from_the_learned_potential_A": [[-4.75, 1.97, 7.03], [-2.31, 0.74, 7.24], [-0.16, 3.92, 7.55], [-3.27, 1.95, 8.01], [-0.4, 0.46, 8.25], [-3.79, 3.63, 8.63], [-1.37, 2.58, 8.8], [0.39, 5.72, 9.17], [-3.69, 1.09, 9.61], [-2.43, 5.64, 9.27], [-1.04, 6.47, 9.89], [-3.82, 4.63, 10.17], [-1.17, 2.73, 10.53], [0.28, 3.61, 10.98], [-0.85, 1.1, 11.09], [-2.58, 3.53, 11.18], [-0.87, 6.53, 11.63], [1.73, 5.67, 11.66], [-4.12, 1.79, 12.0], [0.77, 6.97, 12.51], [-2.04, 5.08, 13.02], [-2.34, 1.23, 13.33], [-5.27, 0.26, 13.4], [-3.53, 3.4, 13.85], [0.18, 5.79, 13.97], [-0.85, 3.24, 13.99], [0.55, 4.15, 14.51], [-2.29, 2.27, 14.83], [-5.13, 0.4, 15.15], [-3.73, 1.3, 15.66], [-2.58, 5.82, 15.68], [-1.04, 1.14, 15.81], [0.69, 4.28, 16.25], [-2.24, 3.32, 16.32], [-0.37, 6.53, 16.64], [-3.17, 4.64, 17.14], [-0.45, 2.76, 17.64], [1.42, 5.97, 17.96], [-1.51, 5.01, 18.03], [-1.95, 1.08, 18.47], [-3.76, 3.47, 18.6], [-4.79, 0.92, 18.61], [-3.39, 1.82, 19.13], [1.47, 7.02, 19.45], [-1.39, 5.16, 19.77], [0.03, 6.05, 20.29], [-1.01, 3.51, 20.27], [-2.82, 5.89, 20.43], [-3.26, 1.95, 20.87], [-0.59, 1.03, 20.91], [1.19, 4.2, 21.17], [-1.59, 2.29, 21.73], [-4.43, 0.57, 22.44], [-2.54, 3.69, 22.47], [0.02, 2.83, 22.64], [-3.78, 5.91, 23.15], [-2.17, 1.08, 23.07], [-1.23, 5.93, 23.73], [0.37, 6.75, 24.12], [-2.54, 4.67, 23.91], [0.14, 2.9, 24.4], [-4.04, 4.1, 24.92], [-4.93, 1.38, 24.8], [-1.39, 3.62, 24.97], [-10.27, 1.97, 7.03], [-7.83, 0.74, 7.24], [-5.68, 3.92, 7.55], [-8.79, 1.95, 8.01], [-5.93, 0.46, 8.25], [-9.32, 3.63, 8.63], [-6.9, 2.58, 8.8], [-5.13, 5.72, 9.17], [-9.22, 1.09, 9.61], [-7.96, 5.64, 9.27], [-6.56, 6.47, 9.89], [-9.35, 4.63, 10.17], [-6.7, 2.73, 10.53], [-5.25, 3.61, 10.98], [-6.38, 1.1, 11.09], [-8.11, 3.53, 11.18], [-6.39, 6.53, 11.63], [-3.8, 5.67, 11.66], [-9.64, 1.79, 12.0], [-4.76, 6.97, 12.51], [-7.56, 5.08, 13.02], [-7.87, 1.23, 13.33], [-10.79, 0.26, 13.4], [-9.06, 3.4, 13.85], [-5.35, 5.79, 13.97], [-6.38, 3.24, 13.99], [-4.97, 4.15, 14.51], [-7.81, 2.27, 14.83], [-10.66, 0.4, 15.15], [-9.25, 1.3, 15.66], [-8.11, 5.82, 15.68], [-6.57, 1.14, 15.81], [-4.83, 4.28, 16.25], [-7.76, 3.32, 16.32], [-5.89, 6.53, 16.64], [-8.7, 4.64, 17.14], [-5.98, 2.76, 17.64], [-4.1, 5.97, 17.96], [-7.03, 5.01, 18.03], [-7.47, 1.08, 18.47], [-9.29, 3.47, 18.6], [-10.32, 0.92, 18.61], [-8.91, 1.82, 19.13], [-4.05, 7.02, 19.45], [-6.92, 5.15, 19.77], [-5.5, 6.06, 20.29], [-6.56, 3.5, 20.27], [-8.35, 5.89, 20.45], [-8.78, 1.92, 20.87], [-6.13, 1.03, 20.93], [-4.34, 4.21, 21.16], [-7.13, 2.28, 21.75], [-9.97, 0.49, 22.4], [-8.1, 3.65, 22.49], [-5.53, 2.87, 22.65], [1.69, 5.82, 23.27], [-7.71, 1.09, 23.17], [-6.74, 5.82, 23.58], [-5.17, 6.66, 24.08], [-8.07, 4.59, 23.96], [-5.39, 3.0, 24.41], [-9.49, 3.84, 24.97], [-10.67, 1.23, 24.84], [-6.9, 3.64, 25.09], [-0.06, 2.44, 39.05], [-1.66, 4.33, 37.83], [-2.37, 1.97, 36.43], [-1.65, 4.32, 34.99], [-0.04, 2.43, 33.6], [-1.66, 4.32, 32.2], [-2.37, 1.88, 30.78], [-1.85, 4.33, 29.57], [0.2, 2.28, 27.94], [-1.5, 4.04, 27.04], [-7.12, 1.03, 39.05], [-8.72, 2.91, 37.83], [-9.44, 0.55, 36.43], [-8.71, 2.91, 34.99], [-7.11, 1.02, 33.6], [-8.73, 2.9, 32.2], [-9.43, 0.59, 30.71], [-8.82, 3.13, 29.47], [-7.03, 0.82, 27.68], [-8.5, 2.74, 26.75], [-8.03, 5.27, 39.05], [-0.75, 0.09, 37.83], [0.71, 4.79, 36.43], [-0.74, 0.08, 34.99], [-8.01, 5.26, 33.6], [-0.76, 0.08, 32.2], [0.62, 4.87, 30.8], [-0.77, 0.03, 29.25], [-8.04, 5.26, 27.98], [-0.98, 0.36, 26.24], [-0.96, 6.69, 39.05], [-4.74, 1.5, 37.83], [-3.28, 6.21, 36.43], [-4.73, 1.49, 34.99], [-0.95, 6.67, 33.6], [-4.74, 1.49, 32.2], [-3.37, 6.28, 30.73], [-4.9, 1.62, 29.46], [-0.72, 6.52, 27.64], [-4.56, 1.29, 26.86], [-4.04, 3.86, 39.05], [-5.64, 5.74, 37.83], [-6.36, 3.38, 36.43], [-5.63, 5.73, 34.99], [-4.03, 3.84, 33.6], [-5.65, 5.73, 32.2], [-6.42, 3.47, 30.78], [-5.7, 5.8, 29.23], [-3.99, 3.76, 28.07], [-4.69, 5.78, 26.27]], "relaxed_positions_A": [[-4.75, 1.97, 7.03], [-2.31, 0.74, 7.24], [-0.16, 3.92, 7.55], [-3.27, 1.95, 8.01], [-0.4, 0.46, 8.25], [-3.79, 3.63, 8.63], [-1.37, 2.58, 8.8], [0.39, 5.72, 9.17], [-3.69, 1.09, 9.61], [-2.43, 5.64, 9.27], [-1.04, 6.47, 9.89], [-3.82, 4.63, 10.17], [-1.17, 2.73, 10.53], [0.28, 3.61, 10.98], [-0.85, 1.1, 11.09], [-2.58, 3.53, 11.18], [-0.87, 6.53, 11.63], [1.73, 5.67, 11.66], [-4.12, 1.79, 12.0], [0.77, 6.97, 12.51], [-2.04, 5.08, 13.02], [-2.34, 1.23, 13.33], [-5.27, 0.26, 13.4], [-3.53, 3.4, 13.85], [0.18, 5.79, 13.97], [-0.85, 3.24, 13.99], [0.55, 4.15, 14.51], [-2.29, 2.27, 14.83], [-5.13, 0.4, 15.15], [-3.73, 1.3, 15.66], [-2.58, 5.82, 15.68], [-1.04, 1.14, 15.81], [0.69, 4.28, 16.25], [-2.24, 3.32, 16.32], [-0.37, 6.53, 16.64], [-3.17, 4.64, 17.14], [-0.45, 2.76, 17.64], [1.42, 5.97, 17.96], [-1.51, 5.01, 18.03], [-1.95, 1.08, 18.47], [-3.76, 3.47, 18.6], [-4.79, 0.92, 18.61], [-3.39, 1.82, 19.13], [1.47, 7.02, 19.45], [-1.39, 5.16, 19.77], [0.03, 6.04, 20.28], [-1.03, 3.5, 20.27], [-2.82, 5.89, 20.44], [-3.27, 1.94, 20.87], [-0.61, 1.02, 20.91], [1.19, 4.19, 21.16], [-1.6, 2.28, 21.73], [-4.45, 0.56, 22.44], [-2.55, 3.69, 22.46], [0.02, 2.83, 22.63], [-3.8, 5.89, 23.15], [-2.18, 1.08, 23.09], [-1.25, 5.92, 23.73], [0.34, 6.74, 24.13], [-2.57, 4.66, 23.91], [0.12, 2.88, 24.39], [-4.07, 4.07, 24.93], [-5.01, 1.34, 24.77], [-1.42, 3.59, 24.94], [-10.27, 1.97, 7.03], [-7.83, 0.74, 7.24], [-5.68, 3.92, 7.55], [-8.79, 1.95, 8.01], [-5.93, 0.46, 8.25], [-9.32, 3.63, 8.63], [-6.9, 2.58, 8.8], [-5.13, 5.72, 9.17], [-9.22, 1.09, 9.61], [-7.96, 5.64, 9.27], [-6.56, 6.47, 9.89], [-9.35, 4.63, 10.17], [-6.7, 2.73, 10.53], [-5.25, 3.61, 10.98], [-6.38, 1.1, 11.09], [-8.11, 3.53, 11.18], [-6.39, 6.53, 11.63], [-3.8, 5.67, 11.66], [-9.64, 1.79, 12.0], [-4.76, 6.97, 12.51], [-7.56, 5.08, 13.02], [-7.87, 1.23, 13.33], [-10.79, 0.26, 13.4], [-9.06, 3.4, 13.85], [-5.35, 5.79, 13.97], [-6.38, 3.24, 13.99], [-4.97, 4.15, 14.51], [-7.81, 2.27, 14.83], [-10.66, 0.4, 15.15], [-9.25, 1.3, 15.66], [-8.11, 5.82, 15.68], [-6.57, 1.14, 15.81], [-4.83, 4.28, 16.25], [-7.76, 3.32, 16.32], [-5.89, 6.53, 16.64], [-8.7, 4.64, 17.14], [-5.98, 2.76, 17.64], [-4.1, 5.97, 17.96], [-7.03, 5.01, 18.03], [-7.47, 1.08, 18.47], [-9.29, 3.47, 18.6], [-10.32, 0.92, 18.61], [-8.91, 1.82, 19.13], [-4.05, 7.02, 19.45], [-6.92, 5.16, 19.77], [-5.5, 6.05, 20.28], [-6.57, 3.5, 20.27], [-8.35, 5.89, 20.45], [-8.8, 1.92, 20.88], [-6.14, 1.03, 20.93], [-4.35, 4.21, 21.16], [-7.14, 2.28, 21.75], [-9.99, 0.48, 22.41], [-8.11, 3.65, 22.49], [-5.55, 2.88, 22.65], [1.67, 5.81, 23.29], [-7.72, 1.08, 23.17], [-6.75, 5.81, 23.61], [-5.18, 6.67, 24.09], [-8.09, 4.6, 23.96], [-5.41, 2.98, 24.41], [-9.51, 3.82, 24.98], [-10.68, 1.22, 24.81], [-6.94, 3.6, 25.1], [-0.03, 2.53, 39.01], [-1.63, 4.42, 37.8], [-2.35, 2.06, 36.4], [-1.62, 4.41, 34.96], [-0.02, 2.52, 33.56], [-1.64, 4.41, 32.16], [-2.3, 1.95, 30.74], [-1.82, 4.5, 29.52], [0.37, 2.25, 27.89], [-1.37, 4.01, 27.04], [-7.1, 1.12, 39.01], [-8.7, 3.0, 37.8], [-9.41, 0.64, 36.4], [-8.69, 3.0, 34.96], [-7.08, 1.1, 33.56], [-8.7, 2.99, 32.16], [-9.35, 0.64, 30.69], [-8.68, 3.14, 29.38], [-6.94, 0.84, 27.64], [-8.46, 2.6, 26.53], [-8.0, 5.36, 39.01], [-0.73, 0.18, 37.8], [0.73, 4.88, 36.4], [-0.72, 0.17, 34.96], [-7.99, 5.35, 33.56], [-0.73, 0.17, 32.16], [0.68, 4.89, 30.78], [-0.68, 0.1, 29.26], [-7.98, 5.34, 27.96], [-0.96, 0.3, 26.25], [-0.94, 6.77, 39.01], [-4.71, 1.59, 37.8], [-3.25, 6.3, 36.4], [-4.7, 1.58, 34.96], [-0.92, 6.76, 33.56], [-4.72, 1.58, 32.16], [-3.33, 6.34, 30.76], [-4.85, 1.68, 29.42], [-0.68, 6.48, 27.72], [-4.46, 1.24, 26.82], [-4.02, 3.95, 39.01], [-5.62, 5.83, 37.8], [-6.33, 3.47, 36.4], [-5.61, 5.82, 34.96], [-4.0, 3.93, 33.56], [-5.62, 5.82, 32.16], [-6.35, 3.53, 30.76], [-5.63, 5.86, 29.2], [-3.9, 3.77, 28.03], [-4.68, 5.77, 26.27]], "largest_force_eV_per_A": 0.062}, "notes_on_the_results": {"warnings": ["Alone, the slab of PdTe has rearranged, moving an atom of Te by 2.8 Å. Its bare levels are that slab's, and the work is measured against it."]}, "run_times": ["structure search with the learned potential PET-MAD and D3 (178 atoms): 776 s on 16 vCPUs (AMD EPYC).", "r²SCAN+rVV10 potentials and edges of a bulk crystal in our DFT code (16 atoms): 7 s on 16 vCPUs (AMD EPYC).", "HSE06 band edges of a bulk crystal in our DFT code (16 atoms): 16 s on 16 vCPUs (AMD EPYC).", "r²SCAN+rVV10 relaxation of a slab in our DFT code, 7 runs (50 to 178 atoms): 62 to 2,091 s each on 16 vCPUs (AMD EPYC).", "r²SCAN+rVV10 single point of a slab in our DFT code, 3 runs (178 atoms): 483 to 744 s each on 60 vCPUs (AMD EPYC, Intel Xeon).", "r²SCAN+rVV10 single point of a slab in our DFT code, 4 runs (50 to 128 atoms): 77 to 200 s each on 16 vCPUs (AMD EPYC)."]}